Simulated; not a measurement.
{"material": "C2/m HgCdO₂(11-1) on Pm-3m K₃OI(110)", "family": "junctions of semiconductors and insulators", "design": {"substrate": "K3OI", "film": "HgCdO2", "fit": 1}, "method": "One abrupt interface between two stoichiometric slabs in vacuum, at 0 K, with the film strained to the substrate. Indices are on the axes of each space group's standard setting. Each crystal was relaxed beforehand in r²SCAN+rVV10 in VASP. The learned potential PET-MAD ranked its faces and endings, and with D3 chose the arrangement, and but for magnetic metals and some other magnets set the film's thinning and inner displacements and each slab's far face, which DFT holds as they are. r²SCAN+rVV10 in our DFT code (PAW, 480 eV, dipole correction) relaxed up to 6 Å on each side of the interface, and the same atoms of each slab alone, for up to three pairs of endings. The values are those of the pair with the highest work of separation less the cost of its two cuts, which is the potential's less what the bare slabs gain in DFT. Band edges are those of the unstrained bulk crystals in HSE06, plus any spin–orbit shift from r²SCAN in VASP, lined up by the atoms' potentials in each slab's middle, and followed to the interface along any field there.", "check_against_measurements": {"summary": "The valence offsets were compared with published measurements on 103 pairs, whatever face was measured, and the conduction offsets on 40, many of them derived from measured gaps. They were 0.91 and 0.93 eV off (root mean square). Half of the valence offsets were within 0.38 eV, but 19 missed by over 1 eV, and the worst by 3.9 eV. Sorted afterwards, those with a face that is said to be made neutral by a partly filled plane, or with a warning of a field, did no better than predicting no change, and those with a gap of over 6 eV were about 1.2 eV off. The work and the dipole are unchecked. About a fifth of the library was added after this comparison: most of its magnets, ordered alloys and semimetals, every crystal of over 24 atoms, and those with Pr, Nd or a noble gas.", "properties": {"valence offset": {"bar": "missed, with a mean error in a change of 0.92 eV, against a bar of 0.35 and 1.76 for predicting no change", "least_change_taken_as_resolved": "0.95 eV"}, "conduction offset": {"bar": "missed, with a mean error in a change of 0.70 eV, against a bar of 0.35 and 1.42 for predicting no change", "least_change_taken_as_resolved": "0.95 eV"}}}, "known_limit": "Our DFT code often warns that a k-mesh, which is shifted off Γ, lacks the crystal's symmetry. For 107 bulk crystals with that warning, the HSE06 gaps were within 0.1 eV of VASP's. Its effect on the slabs is untested.", "warnings": ["Nothing tests how far the two crystals would react in time, or whether this interface could be grown. Other faces, endings or oxygen contents can give very different values."], "caution": "Some of these results are doubtful; see the notes after them.", "substrate": {"formula": "K3OI", "space_group": "Pm-3m", "lattice_lengths_A": [5.258, 5.258, 5.258], "face": "(110)", "cells_in_the_ending": 1, "outer_planes_before_relaxing": "K, KOI at 1.9 Å (the cut goes through a plane of K₂, and leaves it partly filled, with K)", "on_the_relaxed_bare_face": "each element's outermost atom lies at a depth of 0.0 Å for K, 1.5 Å for I and 1.6 Å for O", "hse06_gap_eV": 2.36, "r2scan_rvv10_gap_without_spin_orbit_coupling_eV": 1.57, "spin_orbit_coupling_included": true, "bare_ionisation_energy_eV": 2.09, "bare_electron_affinity_eV": -0.26}, "film": {"formula": "HgCdO2", "space_group": "C2/m", "lattice_lengths_A": [6.019, 3.463, 6.466], "face": "(11-1)", "cells_in_the_ending": 1, "outer_planes_before_relaxing": "O, HgCd at 0.6 Å, O at 1.1 Å, O at 2.8 Å", "on_the_relaxed_bare_face": "each element's outermost atom lies at a depth of 0.0 Å for O, 0.3 Å for Hg and 0.4 Å for Cd", "note": "The lattice lengths are the unstrained crystal's, and the bare levels the strained film's.", "hse06_gap_eV": 1.85, "r2scan_rvv10_gap_without_spin_orbit_coupling_eV": 0.79, "spin_orbit_coupling_included": true, "bare_ionisation_energy_eV": 6.12, "bare_electron_affinity_eV": 4.27}, "fit": "5 cells of HgCdO₂(11-1) on 3 of K₃OI(110), with [011] along [1-10], in 117.3 Å² and 235 atoms; the film is strained by +1.4% and +0.4% in the plane and −1.2% along its normal", "values": {"valence_offset_eV": -1.27, "conduction_offset_eV": -1.78, "work_of_separation_J_per_m2": 0.44, "shortest_distance_across_A": 2.64, "interface_dipole_eV": 2.76, "alignment": "staggered (type II), with the lower conduction edge in HgCdO₂ and the higher valence edge in K₃OI"}, "standard_errors": {"valence_offset_eV": 0.2, "conduction_offset_eV": 0.2, "interface_dipole_eV": 0.2}, "definitions": {"valence_offset_eV": "The film's valence edge less the substrate's.", "conduction_offset_eV": "The film's conduction edge less the substrate's.", "work_of_separation_J_per_m2": "The energy to part the interface into two relaxed slabs, with the film still strained.", "shortest_distance_across_A": "The shortest distance between an atom of the substrate and one of the film.", "interface_dipole_eV": "How far joining raises the film's levels against the substrate's, from where a common vacuum level puts them.", "standard_errors": "Rough allowances for tied endings, a field in a slab, charge in r²SCAN's bands or a semimetal's gap on the k-mesh. They aren't statistical, and leave out the method's own error."}, "search": ["the learned potential PET-MAD, with D3's dispersion, relaxed 32 placings, and has a work of separation of 0.59 J/m² for this one", "K₃OI ends, before relaxing and in one cell of its face, in K, KOI at 1.9 Å (the cut goes through a plane of K₂, and leaves it partly filled, with K)", "HgCdO₂ ends, before relaxing and in one cell of its face, in O, HgCd at 0.6 Å, O at 1.1 Å, O at 2.8 Å"], "other_endings": [], "bonding": "shortest distance across 2.64 Å (O–K, the film's atom first); contacts within 1.17 times their covalent radii and 0.7 Å of both atoms' shortest: O–K 4.3 per nm² at 2.64–3.13 Å, Hg–K 3.4 per nm² at 3.11–3.92 Å, Cd–K 2.6 per nm² at 3.22–3.59 Å", "structure": {"cell_A": [[0.0, 7.436, 0.0], [-15.774, 0.0, 0.0], [0.0, 0.0, 53.76]], "symbols": "K K O I K K K O I K K K O I K K K O I K K K O I K K K O I K K K O I K K K O I K K K O I K K K O I K K K O I K K K O I K K K O I K K K O I K K K O I K O Hg Cd O O Hg Cd O O Hg Cd O O Hg Cd O O Hg Cd O O Hg Cd O O Hg Cd O O Hg Cd O O Hg Cd O O Hg Cd O O Hg Cd O O Hg Cd O O Hg Cd O O Hg Cd O O Hg Cd O O Hg Cd O O Hg Cd O O Hg Cd O O Hg Cd O O Hg Cd O O Hg Cd O O Hg Cd O O Hg Cd O O Hg Cd O O Hg Cd O O Hg Cd O O Hg Cd O O Hg Cd O O Hg Cd O O Hg Cd O O Hg Cd O O Hg Cd O O Hg Cd O O Hg Cd O O Hg Cd O O Hg Cd O O Hg Cd O O Hg Cd O O Hg Cd O O Hg Cd O", "substrate_atoms": 75, "positions_from_the_learned_potential_A": [[-7.89, 5.53, 6.76], [-10.52, 3.36, 8.32], [-7.89, 3.78, 8.38], [-10.51, 7.2, 8.34], [-7.89, 1.71, 10.01], [-7.89, 5.49, 10.31], [-10.52, 0.0, 12.03], [-7.89, 0.0, 12.03], [-10.52, 3.72, 12.03], [-7.89, 5.58, 13.89], [-7.89, 1.86, 13.89], [-10.52, 3.72, 15.75], [-7.89, 3.72, 15.75], [-10.52, 0.0, 15.75], [-7.89, 1.86, 17.61], [-7.89, 5.58, 17.61], [-10.51, 0.03, 19.53], [-7.88, 0.01, 19.4], [-10.53, 3.71, 19.37], [-7.87, 5.48, 21.19], [-7.87, 1.77, 21.51], [-10.53, 3.51, 23.71], [-7.89, 3.78, 23.04], [-10.48, 7.37, 23.04], [-7.88, 5.65, 24.66], [-2.63, 5.53, 6.76], [-5.26, 3.36, 8.32], [-2.63, 3.78, 8.38], [-5.26, 7.2, 8.34], [-2.63, 1.71, 10.01], [-2.63, 5.49, 10.31], [-5.26, 0.0, 12.03], [-2.63, 0.0, 12.03], [-5.26, 3.72, 12.03], [-2.63, 5.58, 13.89], [-2.63, 1.86, 13.89], [-5.26, 3.72, 15.75], [-2.63, 3.72, 15.75], [-5.26, 0.0, 15.75], [-2.63, 1.86, 17.61], [-2.63, 5.58, 17.61], [-5.25, 0.01, 19.54], [-2.64, 7.43, 19.41], [-5.25, 3.69, 19.35], [-2.63, 5.44, 21.22], [-2.66, 1.76, 21.52], [-5.27, 3.25, 23.85], [-2.61, 3.74, 23.12], [-5.24, 7.23, 23.12], [-2.59, 5.56, 24.68], [-13.15, 5.53, 6.76], [-15.77, 3.36, 8.32], [-13.15, 3.78, 8.38], [-15.77, 7.2, 8.34], [-13.15, 1.71, 10.01], [-13.15, 5.49, 10.31], [0.0, 0.0, 12.03], [-13.15, 0.0, 12.03], [0.0, 3.72, 12.03], [-13.15, 5.58, 13.89], [-13.15, 1.86, 13.89], [0.0, 3.72, 15.75], [-13.15, 3.72, 15.75], [0.0, 0.0, 15.75], [-13.15, 1.86, 17.61], [-13.15, 5.58, 17.61], [-0.0, 0.02, 19.5], [-13.15, 0.01, 19.42], [-15.77, 3.7, 19.36], [-13.17, 5.5, 21.24], [-13.16, 1.84, 21.54], [-15.76, 3.33, 23.77], [-13.18, 3.86, 23.18], [-0.06, 7.31, 22.99], [-13.18, 5.96, 24.64], [-14.8, 4.12, 47.0], [-1.23, 7.31, 46.72], [-13.81, 2.18, 46.59], [-0.26, 1.58, 46.35], [-13.74, 2.29, 44.31], [-12.78, 3.96, 43.9], [-0.17, 1.72, 43.98], [-14.98, 7.12, 43.49], [-0.01, 1.97, 41.72], [-14.88, 3.67, 41.18], [-14.88, 7.39, 41.18], [-1.35, 6.85, 40.64], [-14.64, 0.32, 38.92], [-13.73, 2.02, 38.38], [-1.12, 7.22, 38.38], [-12.83, 3.71, 37.85], [-0.88, 0.15, 36.12], [-15.75, 1.85, 35.58], [-12.59, 4.08, 35.59], [-14.84, 3.55, 35.05], [-15.51, 5.94, 33.32], [-14.6, 0.2, 32.79], [-14.6, 3.91, 32.79], [-13.7, 1.89, 32.25], [-14.54, 4.17, 30.43], [-0.92, 7.33, 30.04], [-13.54, 2.14, 30.02], [-15.74, 1.58, 29.61], [-13.44, 2.28, 27.63], [-15.6, 5.47, 27.17], [-15.65, 1.65, 27.36], [-2.05, 1.22, 27.02], [-2.18, 5.61, 47.0], [-4.38, 1.37, 46.72], [-1.19, 3.67, 46.59], [-3.42, 3.07, 46.35], [-1.12, 3.78, 44.31], [-0.16, 5.45, 43.9], [-3.32, 3.21, 43.98], [-2.36, 1.17, 43.49], [-3.17, 3.46, 41.72], [-2.26, 5.16, 41.18], [-2.26, 1.44, 41.18], [-4.51, 0.9, 40.64], [-2.02, 1.81, 38.92], [-1.12, 3.5, 38.38], [-4.27, 1.27, 38.38], [-0.21, 5.2, 37.85], [-4.03, 1.64, 36.12], [-3.13, 3.34, 35.58], [-15.75, 5.57, 35.59], [-2.22, 5.03, 35.05], [-2.89, 7.42, 33.32], [-1.98, 1.68, 32.79], [-1.98, 5.4, 32.79], [-1.08, 3.38, 32.25], [-1.88, 5.65, 30.41], [-4.08, 1.39, 30.04], [-0.94, 3.61, 29.99], [-3.14, 3.07, 29.58], [-0.83, 3.76, 27.39], [-3.05, 7.0, 27.39], [-3.08, 3.15, 27.33], [-5.24, 2.76, 26.65], [-5.34, 7.1, 47.0], [-7.54, 2.85, 46.72], [-4.34, 5.16, 46.59], [-6.57, 4.56, 46.35], [-4.28, 5.27, 44.31], [-3.31, 6.94, 43.9], [-6.48, 4.7, 43.98], [-5.51, 2.66, 43.49], [-6.32, 4.95, 41.72], [-5.41, 6.64, 41.18], [-5.42, 2.92, 41.18], [-7.66, 2.39, 40.64], [-5.18, 3.29, 38.92], [-4.27, 4.99, 38.38], [-7.43, 2.76, 38.38], [-3.36, 6.69, 37.85], [-7.19, 3.13, 36.12], [-6.28, 4.82, 35.58], [-3.13, 7.06, 35.59], [-5.37, 6.52, 35.05], [-6.04, 1.48, 33.32], [-5.14, 3.17, 32.79], [-5.14, 6.89, 32.79], [-4.23, 4.87, 32.25], [-5.04, 7.15, 30.42], [-7.23, 2.88, 30.05], [-4.07, 5.1, 30.01], [-6.28, 4.56, 29.62], [-3.99, 5.24, 27.53], [-6.18, 1.04, 27.03], [-6.21, 4.66, 27.4], [-8.4, 4.25, 26.84], [-8.49, 1.15, 47.0], [-10.69, 4.34, 46.72], [-7.5, 6.64, 46.59], [-9.73, 6.04, 46.35], [-7.43, 6.76, 44.31], [-6.47, 0.99, 43.9], [-9.63, 6.19, 43.98], [-8.67, 4.15, 43.49], [-9.48, 6.43, 41.72], [-8.57, 0.69, 41.18], [-8.57, 4.41, 41.18], [-10.82, 3.88, 40.64], [-8.33, 4.78, 38.92], [-7.42, 6.48, 38.38], [-10.58, 4.25, 38.38], [-6.52, 0.74, 37.85], [-10.34, 4.62, 36.12], [-9.44, 6.31, 35.58], [-6.28, 1.11, 35.59], [-8.53, 0.57, 35.05], [-9.2, 2.96, 33.32], [-8.29, 4.66, 32.79], [-8.29, 0.94, 32.79], [-7.39, 6.35, 32.25], [-8.18, 1.2, 30.43], [-10.38, 4.37, 30.08], [-7.22, 6.61, 30.01], [-9.41, 6.04, 29.66], [-7.14, 6.75, 27.39], [-9.32, 2.53, 27.23], [-9.41, 6.18, 27.45], [-11.54, 5.68, 26.79], [-11.65, 2.64, 47.0], [-13.85, 5.83, 46.72], [-10.65, 0.69, 46.59], [-12.88, 0.09, 46.35], [-10.59, 0.81, 44.31], [-9.62, 2.48, 43.9], [-12.79, 0.24, 43.98], [-11.82, 5.63, 43.49], [-12.63, 0.49, 41.72], [-11.72, 2.18, 41.18], [-11.72, 5.9, 41.18], [-13.97, 5.36, 40.64], [-11.49, 6.27, 38.92], [-10.58, 0.53, 38.38], [-13.74, 5.73, 38.38], [-9.67, 2.22, 37.85], [-13.5, 6.1, 36.12], [-12.59, 0.36, 35.58], [-9.44, 2.59, 35.59], [-11.68, 2.06, 35.05], [-12.35, 4.45, 33.32], [-11.45, 6.15, 32.79], [-11.45, 2.43, 32.79], [-10.54, 0.41, 32.25], [-11.35, 2.7, 30.45], [-13.56, 5.83, 30.06], [-10.38, 0.67, 30.03], [-12.57, 0.07, 29.66], [-10.27, 0.83, 27.62], [-12.46, 3.97, 27.25], [-12.48, 0.24, 27.44], [-14.61, 7.15, 26.82]], "relaxed_positions_A": [[-7.89, 5.53, 6.76], [-10.52, 3.36, 8.32], [-7.89, 3.78, 8.38], [-10.51, 7.2, 8.34], [-7.89, 1.71, 10.01], [-7.89, 5.49, 10.31], [-10.52, 0.0, 12.03], [-7.89, 0.0, 12.03], [-10.52, 3.72, 12.03], [-7.89, 5.58, 13.89], [-7.89, 1.86, 13.89], [-10.52, 3.72, 15.75], [-7.89, 3.72, 15.75], [-10.52, 0.0, 15.75], [-7.89, 1.86, 17.61], [-7.89, 5.58, 17.61], [-10.52, 0.03, 19.52], [-7.88, 0.0, 19.42], [-10.53, 3.7, 19.42], [-7.85, 5.48, 21.19], [-7.85, 1.77, 21.49], [-10.53, 3.53, 23.61], [-7.89, 3.77, 23.04], [-10.46, 7.39, 23.06], [-7.89, 5.63, 24.63], [-2.63, 5.53, 6.76], [-5.26, 3.36, 8.32], [-2.63, 3.78, 8.38], [-5.26, 7.2, 8.34], [-2.63, 1.71, 10.01], [-2.63, 5.49, 10.31], [-5.26, 0.0, 12.03], [-2.63, 0.0, 12.03], [-5.26, 3.72, 12.03], [-2.63, 5.58, 13.89], [-2.63, 1.86, 13.89], [-5.26, 3.72, 15.75], [-2.63, 3.72, 15.75], [-5.26, 0.0, 15.75], [-2.63, 1.86, 17.61], [-2.63, 5.58, 17.61], [-5.25, 0.01, 19.51], [-2.64, 7.43, 19.43], [-5.25, 3.68, 19.39], [-2.66, 5.44, 21.22], [-2.67, 1.76, 21.52], [-5.26, 3.25, 23.81], [-2.63, 3.75, 23.14], [-5.24, 7.22, 23.13], [-2.6, 5.58, 24.67], [-13.15, 5.53, 6.76], [-15.77, 3.36, 8.32], [-13.15, 3.78, 8.38], [-15.77, 7.2, 8.34], [-13.15, 1.71, 10.01], [-13.15, 5.49, 10.31], [0.0, 0.0, 12.03], [-13.15, 0.0, 12.03], [0.0, 3.72, 12.03], [-13.15, 5.58, 13.89], [-13.15, 1.86, 13.89], [0.0, 3.72, 15.75], [-13.15, 3.72, 15.75], [0.0, 0.0, 15.75], [-13.15, 1.86, 17.61], [-13.15, 5.58, 17.61], [-0.01, 0.02, 19.49], [-13.15, 0.02, 19.45], [-15.77, 3.69, 19.42], [-13.17, 5.5, 21.24], [-13.15, 1.83, 21.53], [-15.77, 3.35, 23.63], [-13.17, 3.87, 23.21], [-0.09, 7.29, 22.98], [-13.17, 5.99, 24.61], [-14.82, 4.08, 46.98], [-1.25, 7.27, 46.7], [-13.82, 2.14, 46.57], [-0.28, 1.54, 46.33], [-13.76, 2.25, 44.29], [-12.8, 3.92, 43.88], [-0.19, 1.68, 43.96], [-15.0, 7.08, 43.47], [-0.03, 1.93, 41.69], [-14.9, 3.62, 41.15], [-14.9, 7.34, 41.15], [-1.37, 6.81, 40.62], [-14.66, 0.28, 38.89], [-13.75, 1.97, 38.36], [-1.14, 7.18, 38.36], [-12.85, 3.67, 37.82], [-0.9, 0.11, 36.1], [-15.76, 1.81, 35.56], [-12.61, 4.04, 35.56], [-14.86, 3.5, 35.02], [-15.53, 5.89, 33.3], [-14.62, 0.15, 32.76], [-14.62, 3.87, 32.76], [-13.71, 1.85, 32.23], [-14.54, 4.16, 30.43], [-0.92, 7.32, 30.03], [-13.55, 2.13, 30.0], [-15.73, 1.56, 29.59], [-13.44, 2.29, 27.64], [-15.59, 5.48, 27.19], [-15.63, 1.67, 27.34], [-2.03, 1.23, 27.01], [-2.2, 5.57, 46.98], [-4.4, 1.32, 46.7], [-1.2, 3.62, 46.57], [-3.44, 3.02, 46.33], [-1.14, 3.74, 44.29], [-0.18, 5.41, 43.88], [-3.34, 3.17, 43.96], [-2.38, 1.13, 43.47], [-3.18, 3.42, 41.69], [-2.28, 5.11, 41.15], [-2.28, 1.39, 41.15], [-4.53, 0.86, 40.62], [-2.04, 1.76, 38.89], [-1.13, 3.46, 38.36], [-4.29, 1.23, 38.36], [-0.23, 5.15, 37.82], [-4.05, 1.6, 36.1], [-3.15, 3.29, 35.56], [-15.77, 5.52, 35.56], [-2.24, 4.99, 35.02], [-2.91, 7.38, 33.3], [-2.0, 1.64, 32.76], [-2.0, 5.36, 32.76], [-1.1, 3.34, 32.23], [-1.89, 5.64, 30.43], [-4.09, 1.38, 30.02], [-0.94, 3.6, 29.96], [-3.14, 3.06, 29.55], [-0.83, 3.78, 27.48], [-3.04, 7.02, 27.4], [-3.07, 3.16, 27.29], [-5.23, 2.78, 26.62], [-5.36, 7.05, 46.98], [-7.56, 2.81, 46.7], [-4.36, 5.11, 46.57], [-6.59, 4.51, 46.33], [-4.3, 5.22, 44.29], [-3.33, 6.89, 43.88], [-6.5, 4.65, 43.96], [-5.53, 2.61, 43.47], [-6.34, 4.9, 41.69], [-5.43, 6.6, 41.15], [-5.43, 2.88, 41.15], [-7.68, 2.34, 40.62], [-5.2, 3.25, 38.89], [-4.29, 4.95, 38.36], [-7.45, 2.71, 38.36], [-3.38, 6.64, 37.82], [-7.21, 3.08, 36.1], [-6.3, 4.78, 35.56], [-3.15, 7.01, 35.56], [-5.39, 6.48, 35.02], [-6.06, 1.43, 33.3], [-5.16, 3.13, 32.76], [-5.16, 6.84, 32.76], [-4.25, 4.82, 32.23], [-5.04, 7.13, 30.43], [-7.24, 2.87, 30.03], [-4.08, 5.09, 29.99], [-6.28, 4.55, 29.59], [-3.99, 5.25, 27.54], [-6.18, 1.06, 27.03], [-6.2, 4.67, 27.37], [-8.39, 4.27, 26.83], [-8.51, 1.1, 46.98], [-10.71, 4.29, 46.7], [-7.51, 6.6, 46.57], [-9.75, 6.0, 46.33], [-7.45, 6.71, 44.29], [-6.49, 0.94, 43.88], [-9.65, 6.14, 43.96], [-8.69, 4.1, 43.47], [-9.49, 6.39, 41.69], [-8.59, 0.65, 41.15], [-8.59, 4.37, 41.15], [-10.84, 3.83, 40.62], [-8.35, 4.74, 38.89], [-7.44, 6.43, 38.36], [-10.6, 4.2, 38.36], [-6.54, 0.69, 37.82], [-10.36, 4.57, 36.1], [-9.45, 6.27, 35.56], [-6.3, 1.06, 35.56], [-8.55, 0.53, 35.02], [-9.22, 2.92, 33.3], [-8.31, 4.61, 32.76], [-8.31, 0.9, 32.76], [-7.4, 6.31, 32.23], [-8.19, 1.19, 30.44], [-10.38, 4.36, 30.06], [-7.22, 6.61, 29.96], [-9.41, 6.04, 29.63], [-7.13, 6.78, 27.45], [-9.31, 2.54, 27.2], [-9.4, 6.2, 27.41], [-11.53, 5.7, 26.76], [-11.67, 2.59, 46.98], [-13.87, 5.78, 46.7], [-10.67, 0.65, 46.57], [-12.9, 0.05, 46.33], [-10.6, 0.76, 44.29], [-9.64, 2.43, 43.88], [-12.81, 0.19, 43.96], [-11.84, 5.59, 43.47], [-12.65, 0.44, 41.69], [-11.74, 2.14, 41.15], [-11.74, 5.85, 41.15], [-13.99, 5.32, 40.62], [-11.51, 6.22, 38.89], [-10.6, 0.48, 38.36], [-13.76, 5.69, 38.36], [-9.69, 2.18, 37.82], [-13.52, 6.06, 36.1], [-12.61, 0.32, 35.56], [-9.46, 2.55, 35.56], [-11.7, 2.01, 35.02], [-12.37, 4.41, 33.3], [-11.47, 6.1, 32.76], [-11.47, 2.38, 32.76], [-10.56, 0.36, 32.23], [-11.36, 2.69, 30.45], [-13.55, 5.83, 30.04], [-10.38, 0.66, 30.0], [-12.57, 0.06, 29.63], [-10.28, 0.84, 27.63], [-12.45, 3.98, 27.21], [-12.47, 0.25, 27.4], [-14.59, 7.16, 26.81]], "largest_force_eV_per_A": 0.018}, "notes_on_the_results": {"warnings": ["The slab of K₃OI carries a field, by which its levels are put 0.18 eV higher at the interface than in its middle. The values are less sure for that.", "Alone, the slab of K₃OI has states deep in its gap, as a face that isn't fully reconstructed does. Its bare levels, the dipole and the work may therefore be far from a real surface's, and so may the line-up where the crystals hardly bond.", "In r²SCAN's narrower gaps the two crystals' bands overlap, so charge that passes between them may make the offsets too small."]}, "run_times": ["structure search with the learned potential PET-MAD and D3 (235 atoms): 513 s on 16 vCPUs (Intel Xeon).", "r²SCAN+rVV10 potentials and edges of a bulk crystal in our DFT code, 2 runs (4 to 5 atoms): 4 to 9 s each on 16 vCPUs (AMD EPYC).", "HSE06 band edges of a bulk crystal in our DFT code, 2 runs (4 to 5 atoms): 6 to 16 s each on 16 vCPUs (AMD EPYC, Intel Xeon).", "r²SCAN+rVV10 relaxation of a slab in our DFT code, 3 runs (75 to 235 atoms): 136 to 1,186 s each on 16 vCPUs (Intel Xeon).", "r²SCAN+rVV10 single point of a slab in our DFT code (235 atoms): 543 s on 60 vCPUs (Intel Xeon).", "r²SCAN+rVV10 single point of a slab in our DFT code, 2 runs (75 to 160 atoms): 90 to 358 s each on 16 vCPUs (Intel Xeon)."]}